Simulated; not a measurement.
{"material": "P6₃/mmc La(0001) on F-43m BAs(110)", "family": "metals on semiconductors and insulators", "design": {"substrate": "BAs", "film": "La", "fit": 1}, "method": "One abrupt interface between two stoichiometric slabs in vacuum, at 0 K, with the film strained to the substrate. Indices are on the axes of each space group's standard setting. Each crystal was relaxed beforehand in r²SCAN+rVV10 in VASP. The learned potential PET-MAD ranked its faces and endings, and with D3 chose the arrangement, and but for magnetic metals and some other magnets set the film's thinning and inner displacements and each slab's far face, which DFT holds as they are. r²SCAN+rVV10 in our DFT code (PAW, 480 eV, dipole correction) relaxed up to 6 Å on each side of the interface, and the same atoms of each slab alone, for up to three pairs of endings. The values are those of the pair with the highest work of separation less the cost of its two cuts, which is the potential's less what the bare slabs gain in DFT. Band edges are those of the unstrained bulk crystals in HSE06, plus any spin–orbit shift from r²SCAN in VASP, lined up by the atoms' potentials in each slab's middle, and followed to the interface along any field there.", "check_against_measurements": {"summary": "The barriers were compared with published measurements on 249 pairs, whatever face was measured and with a pair's two barriers related by its measured gap, and were 0.45 eV off for electrons and 0.53 for holes (root mean square), with the largest misses on wide gaps. Their differences between two substrates under one metal beat predicting none, though for electrons only narrowly without the gaps of over 5 eV, but those between two metals on one substrate didn't: they were 0.44 eV off against 0.38, though 70% of those measured at 0.2 eV or more had the right sign. The works were compared with those of 62 pairs, mostly from liquid drops on ceramics or glass and then raised by 28% (the median by which the solid metals' calculated surface energies exceed their liquids' measured surface tensions), and were 0.76 J/m² too high on average, most of all on nitrides, SiC and diamond, and their differences were worse than predicting none (1.04 against 0.54 J/m²). The dipole is unchecked. Where two metals' barriers were calculated to differ by 0.65 eV or more, the measured difference was typically a third of that, so a ranking of metals is the calculation's, and may not hold in real contacts. The 25 electron barriers that were calculated at 0.6 eV or less, with 1.5 eV or more for holes, were 0.5 eV too low on average. About a fifth of the library was added after this comparison: most of its magnets, ordered alloys and semimetals, every crystal of over 24 atoms, and those with Pr, Nd or a noble gas. Eleven electron barriers with those metals, seven of them Cr's, were then 0.77 eV off, or 0.43 without Cr on BN, which was 2.2 eV too low. Three more were stopped unfinished.", "properties": {"electron barrier": {"bar": "missed, with an error in a change of substrate of 0.63 eV, against a bar of 0.40 and 1.31 for predicting no change", "least_change_taken_as_resolved": "0.65 eV"}, "hole barrier": {"bar": "missed, with an error in a change of substrate of 0.80 eV, against a bar of 0.40 and 1.71 for predicting no change", "least_change_taken_as_resolved": "0.8 eV"}}, "failed": {"a barrier's change between two metals on one substrate": "an error of 0.44 eV, against a bar of 0.40 and 0.38 for predicting no change", "work of separation": "an error in a change of 1.04 J/m², against a bar of 0.45 and 0.54 for predicting no change"}}, "known_limit": "Against measurements of liquid metals on crystals with a gap, this method's works of separation did worse than predicting no change. They are those of ideal, clean faces, and can be many times the measured ones, above all on diamond, SiC and nitrides. Our DFT code often warns that a k-mesh, which is shifted off Γ, lacks the crystal's symmetry. For 107 bulk crystals with that warning, the HSE06 gaps were within 0.1 eV of VASP's. Its effect on the slabs is untested.", "warnings": ["Nothing tests how far the two crystals would react in time, or whether this interface could be grown. Other faces, endings or oxygen contents can give very different values."], "caution": "Some of these results are doubtful; see the notes after them.", "substrate": {"formula": "BAs", "space_group": "F-43m", "lattice_lengths_A": [4.78, 4.78, 4.78], "face": "(110)", "cells_in_the_ending": 1, "outer_planes_before_relaxing": "BAs, BAs at 1.7 Å", "on_the_relaxed_bare_face": "each element's outermost atom lies at a depth of 0.0 Å for As and 0.5 Å for B", "hse06_gap_eV": 1.75, "r2scan_rvv10_gap_without_spin_orbit_coupling_eV": 1.34, "spin_orbit_coupling_included": true, "bare_ionisation_energy_eV": 5.45, "bare_electron_affinity_eV": 3.69}, "film": {"formula": "La", "space_group": "P6_3/mmc", "lattice_lengths_A": [3.75, 3.75, 11.956], "face": "(0001)", "cells_in_the_ending": 1, "outer_planes_before_relaxing": "La, La at 3.0 Å", "note": "The lattice lengths are the unstrained crystal's, and the bare levels the strained film's.", "bare_work_function_eV": 3.32}, "fit": "5 cells of La(0001) on 4 of BAs(110), with [1-100] along [1-10], in 64.6 Å² and 132 atoms; the film is strained by +4.1% and +2.0% in the plane and −2.7% along its normal", "values": {"electron_barrier_eV": 1.38, "hole_barrier_eV": 0.37, "work_of_separation_J_per_m2": 2.34, "shortest_distance_across_A": 2.49, "interface_dipole_eV": -1.75}, "standard_errors": {}, "definitions": {"electron_barrier_eV": "The substrate's conduction edge less the Fermi level.", "hole_barrier_eV": "The Fermi level less the substrate's valence edge.", "work_of_separation_J_per_m2": "The energy to part the interface into two relaxed slabs, with the film still strained.", "shortest_distance_across_A": "The shortest distance between an atom of the substrate and one of the film.", "interface_dipole_eV": "How far joining raises the film's levels against the substrate's, from where a common vacuum level puts them."}, "search": ["the learned potential PET-MAD, with D3's dispersion, relaxed 32 placings, and has a work of separation of 2.39 J/m² for this one", "BAs ends, before relaxing and in one cell of its face, in BAs, BAs at 1.7 Å", "La ends, before relaxing and in one cell of its face, in La, La at 3.0 Å"], "other_endings": [], "bonding": "shortest distance across 2.49 Å (La–B, the film's atom first); contacts within 1.17 times their covalent radii and 0.7 Å of both atoms' shortest: La–B 9.3 per nm² at 2.49–3.27 Å, La–As 10.8 per nm² at 2.96–3.11 Å", "structure": {"cell_A": [[-6.761, 0.0, 0.0], [-3.38, -9.561, 0.0], [0.0, 0.0, 46.08]], "symbols": "B As B As B As B As B As B As B As B As B As B As B As B As B As B As B As B As B As B As B As B As B As B As B As B As B As B As B As B As B As B As B As B As B As B As B As B As B As B As B As B As B As B As B As B As B As B As B As B As B As B As B As B As B As B As B As B As La La La La La La La La La La La La La La La La La La La La", "substrate_atoms": 112, "positions_from_the_learned_potential_A": [[-5.07, -2.66, 7.12], [-6.76, -3.66, 6.6], [-6.76, -0.0, 8.42], [-5.07, -1.17, 8.44], [-5.07, -2.4, 10.14], [-6.76, -3.59, 10.13], [-6.76, -4.78, 11.82], [-5.07, -1.2, 11.82], [-5.07, -2.39, 13.51], [-6.76, -3.59, 13.51], [-6.76, -4.78, 15.2], [-5.07, -1.2, 15.2], [-5.07, -2.39, 16.89], [-6.76, -3.59, 16.89], [-6.76, -0.0, 18.58], [-5.07, -1.2, 18.58], [-5.07, -2.39, 20.27], [-6.76, -3.59, 20.27], [-6.76, -4.78, 21.96], [-5.07, -1.2, 21.96], [-5.07, -2.39, 23.65], [-6.76, -3.59, 23.65], [-6.76, -4.81, 25.29], [-5.07, -1.19, 25.33], [-5.09, -2.4, 26.99], [-6.76, -3.59, 26.94], [-6.76, -4.98, 28.38], [-5.14, -1.25, 28.73], [-1.69, -2.66, 7.12], [-3.38, -3.66, 6.6], [-3.38, -0.0, 8.42], [-1.69, -1.17, 8.44], [-1.69, -2.4, 10.14], [-3.38, -3.59, 10.13], [-3.38, -4.78, 11.82], [-1.69, -1.2, 11.82], [-1.69, -2.39, 13.51], [-3.38, -3.59, 13.51], [-3.38, -4.78, 15.2], [-1.69, -1.2, 15.2], [-1.69, -2.39, 16.89], [-3.38, -3.59, 16.89], [-3.38, -0.0, 18.58], [-1.69, -1.2, 18.58], [-1.69, -2.39, 20.27], [-3.38, -3.59, 20.27], [-3.38, -4.78, 21.96], [-1.69, -1.2, 21.96], [-1.69, -2.39, 23.65], [-3.38, -3.59, 23.65], [-3.38, -4.79, 25.35], [-1.69, -1.19, 25.33], [-1.68, -2.41, 26.99], [-3.38, -3.56, 27.04], [-3.38, -4.61, 28.79], [-1.63, -1.23, 28.72], [-5.07, -7.44, 7.12], [-6.76, -8.44, 6.6], [-6.76, -4.79, 8.42], [-5.07, -5.95, 8.44], [-5.07, -7.18, 10.14], [-6.76, -8.37, 10.13], [-3.38, 0.0, 11.82], [-5.07, -5.98, 11.82], [-5.07, -7.17, 13.51], [-6.76, -8.37, 13.51], [-3.38, 0.0, 15.2], [-5.07, -5.98, 15.2], [-5.07, -7.17, 16.89], [-6.76, -8.37, 16.89], [-6.76, -4.78, 18.58], [-5.07, -5.98, 18.58], [-5.07, -7.17, 20.27], [-6.76, -8.37, 20.27], [-3.38, 0.0, 21.96], [-5.07, -5.98, 21.96], [-5.07, -7.17, 23.65], [-6.76, -8.37, 23.65], [-3.38, -0.01, 25.35], [-5.07, -5.99, 25.33], [-5.05, -7.2, 27.01], [-6.76, -8.39, 27.09], [-3.38, -0.16, 28.72], [-5.02, -5.95, 28.7], [-8.45, -7.44, 7.12], [-3.38, -8.44, 6.6], [-3.38, -4.79, 8.42], [-8.45, -5.95, 8.44], [-8.45, -7.18, 10.14], [-3.38, -8.37, 10.13], [0.0, 0.0, 11.82], [-8.45, -5.98, 11.82], [-8.45, -7.17, 13.51], [-3.38, -8.37, 13.51], [0.0, 0.0, 15.2], [-8.45, -5.98, 15.2], [-8.45, -7.17, 16.89], [-3.38, -8.37, 16.89], [-3.38, -4.78, 18.58], [-8.45, -5.98, 18.58], [-8.45, -7.17, 20.27], [-3.38, -8.37, 20.27], [0.0, 0.0, 21.96], [-8.45, -5.98, 21.96], [-8.45, -7.17, 23.65], [-3.38, -8.37, 23.65], [-6.76, -0.0, 25.32], [-8.45, -5.98, 25.33], [-8.47, -7.2, 27.01], [-3.38, -8.37, 27.01], [-3.37, -9.51, 28.65], [-8.52, -5.94, 28.69], [-2.18, -3.89, 39.48], [-6.69, -3.9, 36.78], [-7.78, -5.81, 33.64], [-6.82, -3.58, 30.43], [-5.56, -5.8, 39.48], [-3.31, -5.82, 36.78], [-4.73, -7.82, 33.89], [-3.4, -5.77, 31.31], [-2.18, -0.07, 39.48], [-6.69, -0.08, 36.78], [-1.12, -2.23, 33.7], [-6.79, -0.2, 31.28], [-8.94, -7.72, 39.48], [-6.69, -7.73, 36.78], [-7.86, -9.39, 33.81], [-6.81, -7.65, 30.46], [-5.56, -1.98, 39.48], [-3.31, -1.99, 36.78], [-4.75, -3.74, 33.88], [-3.4, -2.04, 31.09]], "relaxed_positions_A": [[-5.07, -2.66, 7.12], [-6.76, -3.66, 6.6], [-6.76, -0.0, 8.42], [-5.07, -1.17, 8.44], [-5.07, -2.4, 10.14], [-6.76, -3.59, 10.13], [-6.76, -4.78, 11.82], [-5.07, -1.2, 11.82], [-5.07, -2.39, 13.51], [-6.76, -3.59, 13.51], [-6.76, -4.78, 15.2], [-5.07, -1.2, 15.2], [-5.07, -2.39, 16.89], [-6.76, -3.59, 16.89], [-6.76, 0.0, 18.58], [-5.07, -1.2, 18.58], [-5.07, -2.39, 20.27], [-6.76, -3.59, 20.27], [-6.76, -4.78, 21.96], [-5.07, -1.2, 21.96], [-5.07, -2.39, 23.65], [-6.76, -3.59, 23.65], [-6.76, -4.81, 25.29], [-5.07, -1.18, 25.34], [-5.09, -2.41, 26.99], [-6.76, -3.59, 26.94], [-6.78, -4.83, 28.5], [-5.16, -1.27, 28.73], [-1.69, -2.66, 7.12], [-3.38, -3.66, 6.6], [-3.38, -0.0, 8.42], [-1.69, -1.17, 8.44], [-1.69, -2.4, 10.14], [-3.38, -3.59, 10.13], [-3.38, -4.78, 11.82], [-1.69, -1.2, 11.82], [-1.69, -2.39, 13.51], [-3.38, -3.59, 13.51], [-3.38, -4.78, 15.2], [-1.69, -1.2, 15.2], [-1.69, -2.39, 16.89], [-3.38, -3.59, 16.89], [-3.38, 0.0, 18.58], [-1.69, -1.2, 18.58], [-1.69, -2.39, 20.27], [-3.38, -3.59, 20.27], [-3.38, -4.78, 21.96], [-1.69, -1.2, 21.96], [-1.69, -2.39, 23.65], [-3.38, -3.59, 23.65], [-3.38, -4.79, 25.36], [-1.69, -1.19, 25.33], [-1.68, -2.42, 26.97], [-3.39, -3.57, 27.06], [-3.39, -4.6, 28.84], [-1.63, -1.3, 28.71], [-5.07, -7.44, 7.12], [-6.76, -8.44, 6.6], [-6.76, -4.79, 8.42], [-5.07, -5.95, 8.44], [-5.07, -7.18, 10.14], [-6.76, -8.37, 10.13], [-3.38, 0.0, 11.82], [-5.07, -5.98, 11.82], [-5.07, -7.17, 13.51], [-6.76, -8.37, 13.51], [-3.38, 0.0, 15.2], [-5.07, -5.98, 15.2], [-5.07, -7.17, 16.89], [-6.76, -8.37, 16.89], [-6.76, -4.78, 18.58], [-5.07, -5.98, 18.58], [-5.07, -7.17, 20.27], [-6.76, -8.37, 20.27], [-3.38, 0.0, 21.96], [-5.07, -5.98, 21.96], [-5.07, -7.17, 23.65], [-6.76, -8.37, 23.65], [-3.38, 0.01, 25.36], [-5.07, -5.99, 25.35], [-5.07, -7.17, 27.06], [-6.76, -8.4, 27.13], [-3.37, -0.19, 28.79], [-5.06, -5.91, 28.77], [-8.45, -7.44, 7.12], [-3.38, -8.44, 6.6], [-3.38, -4.79, 8.42], [-8.45, -5.95, 8.44], [-8.45, -7.18, 10.14], [-3.38, -8.37, 10.13], [0.0, 0.0, 11.82], [-8.45, -5.98, 11.82], [-8.45, -7.17, 13.51], [-3.38, -8.37, 13.51], [0.0, 0.0, 15.2], [-8.45, -5.98, 15.2], [-8.45, -7.17, 16.89], [-3.38, -8.37, 16.89], [-3.38, -4.78, 18.58], [-8.45, -5.98, 18.58], [-8.45, -7.17, 20.27], [-3.38, -8.37, 20.27], [0.0, 0.0, 21.96], [-8.45, -5.98, 21.96], [-8.45, -7.17, 23.65], [-3.38, -8.37, 23.65], [-6.76, 0.01, 25.33], [-8.45, -5.99, 25.35], [-8.46, -7.18, 27.06], [-3.39, -8.35, 27.04], [-3.38, -9.53, 28.67], [-8.51, -5.91, 28.75], [-2.2, -3.9, 39.57], [-6.72, -3.91, 36.87], [-7.77, -5.86, 33.87], [-6.98, -3.72, 30.72], [-5.58, -5.81, 39.57], [-3.34, -5.82, 36.87], [-4.71, -7.78, 33.98], [-3.47, -5.86, 31.32], [-2.2, -0.07, 39.57], [-6.72, -0.09, 36.87], [-1.13, -2.13, 33.82], [-6.96, -0.16, 31.21], [-8.96, -7.72, 39.57], [-6.72, -7.74, 36.87], [-7.86, -9.57, 33.98], [-6.88, -7.72, 30.51], [-5.58, -1.99, 39.57], [-3.34, -2.0, 36.87], [-4.67, -3.87, 33.94], [-3.46, -2.15, 30.99]], "largest_force_eV_per_A": 0.084}, "notes_on_the_results": {"warnings": ["Alone, the slab of BAs has states deep in its gap, as a face that isn't fully reconstructed does. Its bare levels, the dipole and the work may therefore be far from a real surface's, and so may the line-up where the crystals hardly bond."]}, "run_times": ["structure search with the learned potential PET-MAD and D3 (132 atoms): 202 s on 16 vCPUs (AMD EPYC).", "r²SCAN+rVV10 potentials and edges of a bulk crystal in our DFT code (2 atoms): 4 s on 16 vCPUs (AMD EPYC).", "HSE06 band edges of a bulk crystal in our DFT code (2 atoms): 8 s on 16 vCPUs (Intel Xeon).", "r²SCAN+rVV10 relaxation of a slab in our DFT code (132 atoms): 3,953 s on 16 vCPUs (Intel Xeon).", "r²SCAN+rVV10 single point of a slab in our DFT code, 2 runs (20 to 132 atoms): 110 to 3,603 s each on 16 vCPUs (Intel Xeon).", "r²SCAN+rVV10 relaxation of a slab in our DFT code (112 atoms): 126 s on 16 vCPUs (AMD EPYC).", "r²SCAN+rVV10 single point of a slab in our DFT code (112 atoms): 160 s on 16 vCPUs (Intel Xeon).", "r²SCAN+rVV10 relaxation of a slab in our DFT code (20 atoms): 158 s on 16 vCPUs (Intel Xeon)."]}